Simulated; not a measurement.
{"property": "nucleation of a metal on a surface: a small cluster", "metal": "Mo", "atoms": 2, "substrate": "Ru(0001), with a full layer of H in fcc hollows", "series": ["Mo clusters on Ru(0001), with a full layer of H in fcc hollows, by the number of atoms", "Clusters of 2 atoms on Ru(0001), with a full layer of H in fcc hollows, by the metal", "Clusters of 2 Mo atoms, by the substrate"], "slab": "The slab was cut from the bulk crystal, with 4 atomic layers. The lowest 2 are held at the bulk's places. Its cell has 80 atoms.", "method": "Plane-wave PAW DFT, with a dipole correction, a 3×3 k-mesh and 0.15 eV of Gaussian smearing, from which the energies are extrapolated to none. r²SCAN+rVV10 (cutoff 510 eV) chose the structures. RPBE (510 eV) and PBEsol (510 eV) relaxed those again wherever they give a value, with no wider search. All are on r²SCAN+rVV10's lattice. In the DFT code each final energy had a search for lower electronic states with collinear spins, which doesn't try every magnetic order. There is no spin–orbit, zero-point or thermal term, and no vibrations were calculated. The free atom is in each method's lowest state, which needn't be the real atom's.", "search": "The learned potentials PET-MAD-S v1.6.0 and PET-OMat-S v1.0.0 (with D3) and a third one relaxed 430 random, grown and altered starts, and any that split or came within 4.3 Å of its periodic image was dropped. r²SCAN+rVV10 at 450 eV on a 2×2 k-mesh shifted off Γ began to relax 8 of their low structures, and went on with 4, of which 2 had the full settings. A potential also chose some of the relaxations' steps, but every structure here ends on DFT's own forces (at most 0.06 eV/Å, or 0.08 in the other relaxed methods).", "definitions": "On the learned potentials most of this metal's clusters break bonds of this surface, so flat and heaped ones aren't compared. The energies are of the lowest structure that was met by relaxing clusters onto the surface, and include any reaction, so the binding against free atoms is only a lower bound. A positive binding is a gain.", "known_errors": "This method missed our own marks against measurements. In r²SCAN+rVV10, dimers' binding on metals had a median error of 47% (0.09 eV; always guessing the measured median gives 34%), too strong in 6 of 14, with the right sign in 10 of 11 changes over 0.1 eV. Lone atoms' binding, nearly all on metals, had a median error of 26% (0.53 eV; always guessing the measured median gives 15%), too strong in 21 of 26, with the right sign in 48 of 62 changes over 0.1 eV. Whether the flat cluster of six is the lower gave the observed wetting in 50 of 59 pairs, and wrongly said 'wets' in 9 and 'does not wet' in 0, while guessing that metals alone are wetted gets 50. No nitride, silica or passivated face was among these. A search of twice the effort from another seed, on 5 random pairs of this sort, ended over 0.1 eV lower for 3 of 10 structures and as much higher for 1 (by at most 0.6 eV, or 4% of that one's binding against free atoms).", "doubts": ["Some of these results are doubtful; see the notes after them."], "energies_eV": {"binding per atom, against lone adatoms": {"r²SCAN+rVV10": 0.74, "RPBE": 0.79, "PBEsol": 0.71}, "energy per atom over the bulk metal": {"r²SCAN+rVV10": 1.78, "RPBE": 1.63, "PBEsol": 1.86}, "binding per atom, against free atoms": {"r²SCAN+rVV10": 4.2, "RPBE": 4.02, "PBEsol": 5.25}}, "agreement_on_the_sign": {"binding per atom, against lone adatoms": "all 3 methods agree"}, "structures_in_r²SCAN+rVV10": {"surface_cell_ang": [[10.79, 0.0], [-5.39, 9.34]], "lowest": {"shape": "a line", "distances_between_neighbours_ang": [2.33], "each_atom's_nearest_in_the_slab_ang": ["H 1.89, H 1.92, Ru 2.41, Ru 2.50", "H 1.91, H 1.92, H 2.16, Ru 2.41, Ru 2.52"], "heights_over_the_clean_slab's_highest_atom_but_H_ang": [1.99, 1.98], "slab_bonds_parted": {"H–Ru": 5}, "largest_move_of_a_slab_atom_but_H_ang": 0.16, "bader_charge_e": 1.61, "atoms'_Hirshfeld_moments_muB": [0.0, 0.0], "moment_of_the_cell_muB": 0.0, "work_function_eV": 4.21, "binding_within_the_cluster_lifted_off_and_frozen_eV": 2.08, "binding_of_that_frozen_cluster_to_the_slab_eV": 6.33, "distance_to_its_periodic_image_ang": 8.7, "atoms_from_its_middle_ang": ["Mo 0.95 0.67 0.01", "Mo -0.95 -0.67 -0.01"], "nearest_slab_atoms_ang": ["H 0.47 -0.64 1.27", "H -2.58 0.32 -0.16", "H 0.26 2.44 -0.25", "H -0.36 -2.59 -0.81", "H 2.34 2.17 -0.93", "Ru 2.32 0.47 -1.96", "Ru -0.47 0.52 -2.05", "Ru -1.83 -1.89 -2.03", "Ru 0.88 2.81 -1.85", "Ru 0.90 -1.82 -1.89", "H 3.65 -0.30 -0.92", "Ru -3.06 0.47 -1.84", "H -3.13 -2.59 -0.92"]}}, "lone_adatom": {"binding_against_the_free_atom_eV": {"r²SCAN+rVV10": 3.47, "RPBE": 3.22, "PBEsol": 4.54}, "in_r²SCAN+rVV10": {"each_atom's_nearest_in_the_slab_ang": ["H 1.90, H 1.99, H 2.16, Ru 2.22, Ru 2.31"], "heights_over_the_clean_slab's_highest_atom_but_H_ang": [1.72], "slab_bonds_parted": {"H–Ru": 4}, "largest_move_of_a_slab_atom_but_H_ang": 0.17, "bader_charge_e": 0.86, "atoms'_Hirshfeld_moments_muB": [0.0], "moment_of_the_cell_muB": 0.0, "work_function_eV": 4.36}}, "free_atom's_unpaired_electrons": {"r²SCAN+rVV10": 6.0, "RPBE": 6.0, "PBEsol": 6.0}, "bulk_metal_cohesive_energy_eV": {"r²SCAN+rVV10": 5.99, "RPBE": 5.65, "PBEsol": 7.12}, "clean_slab_in_r²SCAN+rVV10": {"work_function_eV": 5.06}, "notes_on_the_results": {"doubts": ["On the learned potentials, bonds of the slab parted under 69% of the clusters of four that were let down on it. Such structures are many, so a lower one may well have been missed, for the lone adatom too."]}, "run_times": ["relaxations with a learned potential, and not DFT, 3 runs (81 to 82 atoms): 10 to 15 s each on one shared H100.", "search for a cluster's structures on the learned potential PET-MAD-S v1.6.0, 2 runs (81 to 82 atoms): 318 to 1,003 s each on 8 vCPUs (AMD EPYC, Intel Xeon).", "search for a cluster's structures on the learned potential PET-OMat-S v1.0.0, 2 runs (81 to 82 atoms): 144 to 525 s each on 8 vCPUs (AMD EPYC, Intel Xeon).", "r²SCAN+rVV10 points of a first look at a cluster, in the DFT code, 9 runs (81 to 82 atoms): 205 to 908 s each on 8 vCPUs (AMD EPYC, Intel Xeon).", "r²SCAN+rVV10 points of a first look at a cluster (first steps chosen on PET-MAD-S v1.6.0, corrected to them), in the DFT code, 4 runs (81 to 82 atoms): 576 to 925 s each on 8 vCPUs (Intel Xeon).", "r²SCAN+rVV10 points of a first look at a cluster (first steps chosen on PET-OMat-S v1.0.0, corrected to them), in the DFT code, 3 runs (81 to 82 atoms): 284 to 353 s each on 8 vCPUs (Intel Xeon).", "r²SCAN+rVV10 points that relax a cluster, with the search for lower states (first steps chosen on PET-OMat-S v1.0.0, corrected to them), in the DFT code, 2 runs (81 to 82 atoms): 1,426 to 1,577 s each on 16 vCPUs (AMD EPYC, Intel Xeon).", "r²SCAN+rVV10 points that relax a cluster, with the search for lower states (first steps chosen on PET-MAD-S v1.6.0, corrected to them), in the DFT code (82 atoms): 900 s on 16 vCPUs (AMD EPYC).", "RPBE points that relax a cluster, with the search for lower states (first steps chosen on PET-MAD-S v1.6.0, corrected to them), in the DFT code (82 atoms): 802 s on 16 vCPUs (Intel Xeon).", "PBEsol points that relax a cluster, with the search for lower states (first steps chosen on PET-MAD-S v1.6.0, corrected to them), in the DFT code (82 atoms): 391 s on 16 vCPUs (AMD EPYC).", "r²SCAN+rVV10 single points of a cluster lifted off its slab, with the search for lower states, in the DFT code (2 atoms): 185 s on 8 vCPUs (Intel Xeon).", "r²SCAN+rVV10 relaxation of a clean slab (80 atoms): 507 s on 16 vCPUs (AMD EPYC).", "test of whether clusters break a slab's bonds, on the learned potential PET-MAD-S v1.6.0 (84 atoms): 172 s on 4 vCPUs (Intel Xeon).", "test of whether clusters break a slab's bonds, on the learned potential PET-OMat-S v1.0.0 (84 atoms): 108 s on 4 vCPUs (Intel Xeon).", "drawing of a cluster's random starts, 5 runs (81 to 83 atoms): 2 s each on 4 vCPUs (AMD EPYC).", "r²SCAN+rVV10 points that relax a cluster (first steps chosen on PET-OMat-S v1.0.0, corrected to them), in the DFT code (81 atoms): 731 s on 8 vCPUs (Intel Xeon).", "r²SCAN+rVV10 points that relax a cluster, with the search for lower states, in the DFT code (81 atoms): 1,358 s on 16 vCPUs (AMD EPYC).", "RPBE relaxation of a clean slab, 2 runs (80 atoms): 26 to 483 s each on 16 vCPUs (AMD EPYC).", "RPBE points that relax a cluster, with the search for lower states (first steps chosen on PET-OMat-S v1.0.0, corrected to them), in the DFT code (81 atoms): 844 s on 16 vCPUs (Intel Xeon).", "PBEsol relaxation of a clean slab, 2 runs (80 atoms): 29 to 568 s each on 16 vCPUs (AMD EPYC).", "PBEsol points that relax a cluster, with the search for lower states (first steps chosen on PET-OMat-S v1.0.0, corrected to them), in the DFT code (81 atoms): 659 s on 16 vCPUs (AMD EPYC).", "r²SCAN+rVV10 single point of a clean slab, with the search for lower states, in the DFT code (80 atoms): 492 s on 16 vCPUs (AMD EPYC).", "r²SCAN+rVV10 states of a free atom in the DFT code (1 atoms): 32 s on 8 vCPUs (AMD EPYC).", "r²SCAN+rVV10 relaxation of a bulk metal in the DFT code (1 atoms): 11 s on 8 vCPUs (AMD EPYC).", "RPBE single point of a clean slab, with the search for lower states, in the DFT code (80 atoms): 256 s on 16 vCPUs (AMD EPYC).", "RPBE states of a free atom in the DFT code (1 atoms): 12 s on 8 vCPUs (AMD EPYC).", "RPBE relaxation of a bulk metal in the DFT code (1 atoms): 7 s on 8 vCPUs (AMD EPYC).", "PBEsol single point of a clean slab, with the search for lower states, in the DFT code (80 atoms): 253 s on 16 vCPUs (AMD EPYC).", "PBEsol states of a free atom in the DFT code (1 atoms): 13 s on 8 vCPUs (AMD EPYC).", "PBEsol relaxation of a bulk metal in the DFT code (1 atoms): 8 s on 8 vCPUs (AMD EPYC)."]}